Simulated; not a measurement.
{"series": "Reactions of Mo(CH2CHCH2)4 in the gas: exchange at Mo–CH2CHCH2", "what_changes": "the other molecule", "about": "These values are gathered from the members' own records, and the series may have further members that aren't given here. A pair of members is compared in the methods that have both. The methods disagree on it if two put it in opposite orders, each by more than any stated margin, and it's otherwise too close to tell if one is within that margin. Signs are counted likewise. A percentage is null where the mean size is within the margin. Agreement between methods doesn't show that they're right.", "quantities": [{"quantity": "the reaction's enthalpy at 298 K, in kJ/mol", "methods_and_checks": ["Single points in def2-TZVPD in PySCF, on ωB97X-D3(BJ) structures (or in a few cases ωB97X-V's) that the learned potential OrbMol-v2 proposed, with harmonic thermal terms. Each is one reaction of free molecules in the gas, which was listed by rule, and the pair may react faster in another way. Against measurements on small molecules, ωB97M-V missed three of our five marks. Its reaction enthalpies are off by 7 kJ/mol on average (8%) in 27 cases with no transition metal, which passed, and by 20 (24%) in 14 with one, which missed. Its 16 rates of abstraction are off threefold on average, which passed. Its 12 other rates are off twentyfold, and their changes between like cases by 106%, which missed. The worst are its only two of transition metals: Ti(NMe2)4 with NH3 is ten million times too slow, for no known reason, and Fe(CO)4 with H2, which changes spin, 20,000 times too fast. Its 20 activation energies are off by 7 kJ/mol (42%), which missed. In that order CCSD(T), which lacks that Ti case, is off by 6%, 16%, elevenfold, eightfold and 21%. Four more cases have no calculated rate. Nearly all the rates are of silanes and germanes, and none is of Mo, W, Ru, Rh or Ir, nor of an exchange between centres, a silylation, an addition to an oxo or a transfer of O."], "members": [{"member": "Mo(CH2CHCH2)4 + Al(CH3)3 → Mo(CH2CHCH2)3(CH3) + Al(CH2CHCH2)(CH3)2", "note": "Its own record has doubts.", "ωB97M-V": 73.7, "PW6B95-D3(BJ)": 80.4, "PBE0-D3(BJ)": 69.6, "r²SCAN-D4": 61.6}, {"member": "Mo(CH2CHCH2)4 + AlCl3 → Mo(CH2CHCH2)3Cl + Al(CH2CHCH2)Cl2", "note": "Its own record has doubts.", "ωB97M-V": 68.9, "PW6B95-D3(BJ)": 76.4, "PBE0-D3(BJ)": 65.9, "r²SCAN-D4": 64.0}, {"member": "Mo(CH2CHCH2)4 + AlH3 → MoH(CH2CHCH2)3 + AlH2(CH2CHCH2)", "note": "Its own record has doubts.", "ωB97M-V": 18.4, "PW6B95-D3(BJ)": 25.0, "PBE0-D3(BJ)": 8.2, "r²SCAN-D4": 1.6}, {"member": "Mo(CH2CHCH2)4 + BH3 → MoH(CH2CHCH2)3 + BH2CH2CHCH2", "note": "Its own record has doubts.", "ωB97M-V": 21.8, "PW6B95-D3(BJ)": 30.1, "PBE0-D3(BJ)": 11.4, "r²SCAN-D4": 10.2}, {"member": "Mo(CH2CHCH2)4 + CH3OH → Mo(CH2CHCH2)3(CH3O) + CH3CHCH2", "ωB97M-V": -15.8, "PW6B95-D3(BJ)": -7.6, "PBE0-D3(BJ)": -11.6, "r²SCAN-D4": -31.6}, {"member": "Mo(CH2CHCH2)4 + HCOOH → Mo(CH2CHCH2)3(HCOO) + CH3CHCH2", "note": "Its own record has doubts.", "ωB97M-V": -93.5, "PW6B95-D3(BJ)": -85.0, "PBE0-D3(BJ)": -78.7, "r²SCAN-D4": -99.8}, {"member": "Mo(CH2CHCH2)4 + HCl → Mo(CH2CHCH2)3Cl + CH3CHCH2", "ωB97M-V": -65.5, "PW6B95-D3(BJ)": -58.2, "PBE0-D3(BJ)": -64.2, "r²SCAN-D4": -70.3}, {"member": "Mo(CH2CHCH2)4 + HI → Mo(CH2CHCH2)3I + CH3CHCH2", "ωB97M-V": -76.1, "PW6B95-D3(BJ)": -73.7, "PBE0-D3(BJ)": -80.5, "r²SCAN-D4": -76.5}, {"member": "Mo(CH2CHCH2)4 + N2H4 → Mo(CH2CHCH2)3(NH2NH) + CH3CHCH2", "ωB97M-V": -45.7, "PW6B95-D3(BJ)": -43.0, "PBE0-D3(BJ)": -45.5, "r²SCAN-D4": -59.8}, {"member": "Mo(CH2CHCH2)4 + Si2H6 → Mo(CH2CHCH2)3(SiH3) + SiH3CH2CHCH2", "note": "Its own record has doubts.", "ωB97M-V": -1.9, "PW6B95-D3(BJ)": 11.8, "PBE0-D3(BJ)": 0.4, "r²SCAN-D4": 11.9}, {"member": "Mo(CH2CHCH2)4 + Si2H6 → MoH(CH2CHCH2)3 + CH2CHCH2SiH2SiH3", "note": "Its own record has doubts.", "ωB97M-V": 41.6, "PW6B95-D3(BJ)": 56.2, "PBE0-D3(BJ)": 37.0, "r²SCAN-D4": 38.2}, {"member": "Mo(CH2CHCH2)4 + SiH2Cl2 → Mo(CH2CHCH2)3Cl + SiH2ClCH2CHCH2", "note": "Its own record has doubts.", "ωB97M-V": 19.9, "PW6B95-D3(BJ)": 30.6, "PBE0-D3(BJ)": 19.0, "r²SCAN-D4": 17.2}, {"member": "Mo(CH2CHCH2)4 + SiH3N(CH3)2 → Mo(CH2CHCH2)3(N(CH3)2) + SiH3CH2CHCH2", "note": "Its own record has doubts.", "ωB97M-V": 81.9, "PW6B95-D3(BJ)": 85.6, "PBE0-D3(BJ)": 76.9, "r²SCAN-D4": 65.4}, {"member": "Mo(CH2CHCH2)4 + SiH4 → Mo(CH2CHCH2)3(SiH3) + CH3CHCH2", "note": "Its own record has doubts.", "ωB97M-V": 1.5, "PW6B95-D3(BJ)": 6.3, "PBE0-D3(BJ)": -9.0, "r²SCAN-D4": 6.6}, {"member": "Mo(CH2CHCH2)4 + Zn(C2H5)2 → Mo(CH2CHCH2)3(C2H5) + Zn(CH2CHCH2)(C2H5)", "note": "Its own record has doubts.", "ωB97M-V": 45.7, "PW6B95-D3(BJ)": 48.3, "PBE0-D3(BJ)": 44.4, "r²SCAN-D4": 42.7}], "agreement": {"margin": 4.0, "all methods": {"on_each_member's_sign": {"agree": 12, "disagree": 1, "too_close_to_tell": 2}, "on_each_pair's_order": {"agree": 91, "disagree": 3, "too_close_to_tell": 11}}, "PW6B95-D3(BJ) against ωB97M-V": {"on_each_member's_sign": {"agree": 13, "disagree": 0, "too_close_to_tell": 2}, "on_each_pair's_order": {"agree": 99, "disagree": 1, "too_close_to_tell": 5}, "mean_difference": 7.22, "mean_absolute_difference_as_percent_of_the_mean_size": 16.1, "mean_absolute_difference_in_changes_between_members_as_percent_of_their_mean_size": 6.6}, "PBE0-D3(BJ) against ωB97M-V": {"on_each_member's_sign": {"agree": 13, "disagree": 0, "too_close_to_tell": 2}, "on_each_pair's_order": {"agree": 98, "disagree": 0, "too_close_to_tell": 7}, "mean_difference": -2.11, "mean_absolute_difference_as_percent_of_the_mean_size": 11.5, "mean_absolute_difference_in_changes_between_members_as_percent_of_their_mean_size": 11.1}, "r²SCAN-D4 against ωB97M-V": {"on_each_member's_sign": {"agree": 12, "disagree": 0, "too_close_to_tell": 3}, "on_each_pair's_order": {"agree": 94, "disagree": 2, "too_close_to_tell": 9}, "mean_difference": -6.23, "mean_absolute_difference_as_percent_of_the_mean_size": 19.5, "mean_absolute_difference_in_changes_between_members_as_percent_of_their_mean_size": 15.0}}}, {"quantity": "the enthalpy of the fastest path's highest saddle over the free reactants at 298 K, in kJ/mol", "methods_and_checks": ["Single points in def2-TZVPD in PySCF, on ωB97X-D3(BJ) structures (or in a few cases ωB97X-V's) that the learned potential OrbMol-v2 proposed, with harmonic thermal terms. Each is one reaction of free molecules in the gas, which was listed by rule, and the pair may react faster in another way. Against measurements on small molecules, ωB97M-V missed three of our five marks. Its reaction enthalpies are off by 7 kJ/mol on average (8%) in 27 cases with no transition metal, which passed, and by 20 (24%) in 14 with one, which missed. Its 16 rates of abstraction are off threefold on average, which passed. Its 12 other rates are off twentyfold, and their changes between like cases by 106%, which missed. The worst are its only two of transition metals: Ti(NMe2)4 with NH3 is ten million times too slow, for no known reason, and Fe(CO)4 with H2, which changes spin, 20,000 times too fast. Its 20 activation energies are off by 7 kJ/mol (42%), which missed. In that order CCSD(T), which lacks that Ti case, is off by 6%, 16%, elevenfold, eightfold and 21%. Four more cases have no calculated rate. Nearly all the rates are of silanes and germanes, and none is of Mo, W, Ru, Rh or Ir, nor of an exchange between centres, a silylation, an addition to an oxo or a transfer of O."], "members": [{"member": "Mo(CH2CHCH2)4 + Al(CH3)3 → Mo(CH2CHCH2)3(CH3) + Al(CH2CHCH2)(CH3)2", "note": "Its own record has doubts.", "ωB97M-V": 85.0, "PW6B95-D3(BJ)": 73.1, "PBE0-D3(BJ)": 69.8, "r²SCAN-D4": 63.2}, {"member": "Mo(CH2CHCH2)4 + AlH3 → MoH(CH2CHCH2)3 + AlH2(CH2CHCH2)", "note": "Its own record has doubts.", "ωB97M-V": 23.6, "PW6B95-D3(BJ)": 17.6, "PBE0-D3(BJ)": 10.2, "r²SCAN-D4": 5.3}, {"member": "Mo(CH2CHCH2)4 + BH3 → MoH(CH2CHCH2)3 + BH2CH2CHCH2", "note": "Its own record has doubts.", "ωB97M-V": 45.1, "PW6B95-D3(BJ)": 42.8, "PBE0-D3(BJ)": 34.2, "r²SCAN-D4": 37.2}, {"member": "Mo(CH2CHCH2)4 + CH3OH → Mo(CH2CHCH2)3(CH3O) + CH3CHCH2", "ωB97M-V": 70.4, "PW6B95-D3(BJ)": 68.6, "PBE0-D3(BJ)": 61.2, "r²SCAN-D4": 39.7}, {"member": "Mo(CH2CHCH2)4 + HCOOH → Mo(CH2CHCH2)3(HCOO) + CH3CHCH2", "note": "Its own record has doubts.", "ωB97M-V": 93.7, "PW6B95-D3(BJ)": 94.3, "PBE0-D3(BJ)": 96.7, "r²SCAN-D4": 80.1}, {"member": "Mo(CH2CHCH2)4 + HCl → Mo(CH2CHCH2)3Cl + CH3CHCH2", "ωB97M-V": 86.4, "PW6B95-D3(BJ)": 77.1, "PBE0-D3(BJ)": 72.1, "r²SCAN-D4": 67.2}, {"member": "Mo(CH2CHCH2)4 + HI → Mo(CH2CHCH2)3I + CH3CHCH2", "ωB97M-V": 64.8, "PW6B95-D3(BJ)": 48.6, "PBE0-D3(BJ)": 34.0, "r²SCAN-D4": 25.5}, {"member": "Mo(CH2CHCH2)4 + N2H4 → Mo(CH2CHCH2)3(NH2NH) + CH3CHCH2", "ωB97M-V": 98.5, "PW6B95-D3(BJ)": 92.0, "PBE0-D3(BJ)": 80.4, "r²SCAN-D4": 60.5}, {"member": "Mo(CH2CHCH2)4 + Si2H6 → Mo(CH2CHCH2)3(SiH3) + SiH3CH2CHCH2", "note": "Its own record has doubts.", "ωB97M-V": 188.6, "PW6B95-D3(BJ)": 168.5, "PBE0-D3(BJ)": 178.0, "r²SCAN-D4": 199.9}, {"member": "Mo(CH2CHCH2)4 + Si2H6 → MoH(CH2CHCH2)3 + CH2CHCH2SiH2SiH3", "note": "Its own record has doubts.", "ωB97M-V": 125.8, "PW6B95-D3(BJ)": 117.8, "PBE0-D3(BJ)": 111.0, "r²SCAN-D4": 124.2}, {"member": "Mo(CH2CHCH2)4 + SiH2Cl2 → Mo(CH2CHCH2)3Cl + SiH2ClCH2CHCH2", "note": "Its own record has doubts.", "ωB97M-V": 112.7, "PW6B95-D3(BJ)": 118.9, "PBE0-D3(BJ)": 106.2, "r²SCAN-D4": 113.5}, {"member": "Mo(CH2CHCH2)4 + SiH3N(CH3)2 → Mo(CH2CHCH2)3(N(CH3)2) + SiH3CH2CHCH2", "note": "Its own record has doubts.", "ωB97M-V": 196.7, "PW6B95-D3(BJ)": 188.1, "PBE0-D3(BJ)": 201.6, "r²SCAN-D4": 207.8}, {"member": "Mo(CH2CHCH2)4 + SiH4 → Mo(CH2CHCH2)3(SiH3) + CH3CHCH2", "note": "Its own record has doubts.", "ωB97M-V": 104.8, "PW6B95-D3(BJ)": 101.3, "PBE0-D3(BJ)": 85.8, "r²SCAN-D4": 99.3}], "agreement": {"margin": 4.0, "all methods": {"on_each_member's_sign": {"agree": 13, "disagree": 0}, "on_each_pair's_order": {"agree": 70, "disagree": 4, "too_close_to_tell": 4}}, "PW6B95-D3(BJ) against ωB97M-V": {"on_each_member's_sign": {"agree": 13, "disagree": 0}, "on_each_pair's_order": {"agree": 75, "disagree": 0, "too_close_to_tell": 3}, "mean_difference": -6.72, "mean_absolute_difference_as_percent_of_the_mean_size": 7.8, "mean_absolute_difference_in_changes_between_members_as_percent_of_their_mean_size": 14.5}, "PBE0-D3(BJ) against ωB97M-V": {"on_each_member's_sign": {"agree": 13, "disagree": 0}, "on_each_pair's_order": {"agree": 74, "disagree": 2, "too_close_to_tell": 2}, "mean_difference": -11.9, "mean_absolute_difference_as_percent_of_the_mean_size": 13.2, "mean_absolute_difference_in_changes_between_members_as_percent_of_their_mean_size": 18.4}, "r²SCAN-D4 against ωB97M-V": {"on_each_member's_sign": {"agree": 13, "disagree": 0}, "on_each_pair's_order": {"agree": 72, "disagree": 3, "too_close_to_tell": 3}, "mean_difference": -13.3, "mean_absolute_difference_as_percent_of_the_mean_size": 16.9, "mean_absolute_difference_in_changes_between_members_as_percent_of_their_mean_size": 35.5}}}]}